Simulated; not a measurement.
{"film": "amorphous In–Ga–Zn oxide (In:Ga:Zn = 2:3:1)", "defect": "an added O₂ molecule", "series": "O₂ molecules in amorphous In–Ga–Zn oxide (In:Ga:Zn = 2:3:1), from site to site", "method": "Plane-wave PAW DFT in our DFT code, at the one k-point (¼, ¼, ¼) and at the film's own fixed lattice. r²SCAN found the structures, with the middle of a smooth cutoff at 330 eV in the searches and then at 540 eV. HSE06, DD-PBE0 and HISS are single points at those structures, at 510 eV. DD-PBE0 has 1/ε∞ = 0.282 of exact exchange, by the film's calculated ε∞, and HISS is a double range-separated hybrid. An even number of electrons was relaxed without spin, and then tested for a lower magnetic state in r²SCAN, but not in the hybrids. \"HSE06, relaxed\" is no single point, but has each structure converged again in HSE06. At each charge DFT relaxed starting structures about the site. Where a first round of those gave a form of the wanted sort, with an even number of electrons, a learned potential proposed more. The lowest form of that sort was taken, which needn't be the lowest in the cell. Where hops were searched, it then settled, step by step, into any lower minimum that it reaches with its charge kept, either over less than 0.2 eV or, if that minimum is no hop away, by a way no higher than its lowest hop. The film wasn't annealed about it. The two added O stay bonded: as a molecule at 0, a superoxide at −1 and a peroxide at −2. Unlike other even forms, the molecule was relaxed with spin, as a triplet, and has to keep at least 1.4 of its spin of 2 on its own atoms. Two separate added O may lie lower, and so may the charge −4, as two oxide ions. The first starts lay within about 3.5 Å of the chosen O, and were followed wherever they relaxed to. No dispersion correction was added, which would lower a molecule's energy in the film. Its turning and rattling are treated as harmonic vibrations, which is crude in a wide void. A hop moves the defect by over 1.5 Å, or changes which anions are bonded to each other. It keeps its charge all the way, and in r²SCAN has a barrier back of at least 0.15 eV. Ways on which the charge leaves for a band weren't aimed at, and don't count. A hop may only cross the void that it's in, and leaving that can take several times as much, so the lowest doesn't show how mobile it is. It starts beside its cell's widest void, so the barriers to leaving that are probably higher than those between narrower places. Only the triplet's moves to other voids were aimed at, and at most sites only to those in which the molecule has at least 1.6 of its spin. That shuts out narrow voids, and any where it shares its spin with the film's O. A way counts if it keeps 1.4 at every minimum, though it may have less at a saddle. Splitting, or bonding to the film's O as a singlet, may be easier. A hop's barrier is r²SCAN's highest saddle over the start, with no zero-point energy or correction for images. Where it has several, those within 0.1 eV of that one were tested too, and some lower ones, as where its prefactor is large. Its rate adds the waiting time over any of them that lengthens the wait by a quarter or more in some method. An untested one may still be the slowest. A rate is along that one way, and counts no time in any minimum but the start. A hop's end may fall further. A single hop may be undone, so these aren't the activation energies of diffusion. Climbing-image nudged elastic bands (NEBs) ran towards the likeliest neighbouring minima. A saddle was sought at each hump, and any that converged was relaxed down both sides, until saddles, or NEBs with no hump, joined the two ends, or a few rounds had run. The lowest hops found are given, with each sort of end in turn. Rates are from harmonic transition-state theory with quantum modes and no thermal expansion, times Skodje and Truhlar's tunnelling factor for a parabolic barrier. A prefactor is one saddle's rate divided by exp(−barrier/kT), so it includes the zero-point energy, which the barrier leaves out. Every method's rate has r²SCAN's prefactor, in which any other mode within 15 cm⁻¹ of zero counts as 15. The modes are the whole cell's, at the lower cutoff. Structures and charges are r²SCAN's. A way that was still unjoined after a few rounds of NEBs was dropped, unless those put it under every joined hop, in which case more were run. In, Ga and Zn count as bonded to O, F or N within 2.65, 2.35 and 2.5 Å, and to Cl within 0.35 more. Two anions are bonded within 2.1 Å, or 2.3 with Cl. A metal's count of O leaves out an added O₂. Its bond to O is broken or made if it passes that length by 0.15 Å on both sides.", "film's_making": "The film is modelled by 8 cubic, periodic and stoichiometric cells of 174 atoms, with no surface and no hydrogen of their own. A learned potential cooled each from a melt, at 10 K/ps from 1,900 to 700 K, at no pressure. r²SCAN relaxed the cells to zero pressure, though a cube keeps a shear stress of about 1 GPa, and aged them: it put a vacancy (neutral, and +2) or a proton at each O, or a hydride beside each metal atom, relaxed, undid that and relaxed again, and kept any form that was over 0.04 eV lower with no O–O or metal–metal bond. A wider search can still find lower ones. A sputtered or ALD film isn't made so, and its structure may differ.", "known_errors": "At 14 sites of seven such defects in two compositions, r²SCAN's search was repeated with about twice the starts and paths. Two, of F and Cl in an O's place, found lower starts and hadn't ended. Of the others' 14 lowest barriers, eight stayed within 0.05 eV, and six fell, by 3 to 23%, so a lower hop is often missed. Converged again in cells four times as large, in r²SCAN at the lower cutoff, 13 barriers moved by 0.06 eV (root mean square; 4% of their mean), and one of them by about 20%. Another, which moves 26 atoms, didn't converge there. At the same structures, 94 r²SCAN barriers, none of them O₂'s, differed in VASP by 0.05 eV (root mean square; 4% of their mean), and the oxide ion's by 9%. Against the RPA at the same structures, 131 barriers of F, Cl, N₂ and the oxide ion differed by 8% in r²SCAN, 4% in HSE06, 5% in DD-PBE0 and 14% in HISS (root mean squares, over their mean of 1.3 eV). These defects' prefactors weren't tested, and nor was the harmonic approximation.", "lab_check": "We know of no measured barrier or rate that is surely this defect's, so these values are unchecked.", "cell": {"atoms": "In24 Ga36 Zn12 O102", "side_Å": 12.92, "film's_density_g/cm³": 5.81}, "site": "cell 8, site 99, an O that was chosen beside its cell's widest void", "charges": [{"charge": "0", "start": {"it_is": "a triplet O₂ molecule", "bonds": ["O–O at 1.213 Å"], "its_anions": [{"atom": "O", "its_metals_(and_how_many_O_each_has)": "none", "Bader_charge_e": -0.08, "spin": 0.9}, {"atom": "O", "its_metals_(and_how_many_O_each_has)": "none", "Bader_charge_e": -0.06, "spin": 0.91}]}, "other_charges'_lowest_forms,_with_electrons_at_the_conduction_edge": {"−1": {"away_Å": 0.6, "over_this_start,_with_that_move_but_no_barrier_eV": {"r²SCAN": -0.43, "HSE06": -0.64, "DD-PBE0": -1.06, "HISS": -1.13, "HSE06, relaxed": -0.7}}, "−2": {"away_Å": 0.8, "over_this_start,_with_that_move_but_no_barrier_eV": {"r²SCAN": -0.86, "HSE06": -1.3, "DD-PBE0": -2.16, "HISS": -2.21, "HSE06, relaxed": -1.37}}}, "search": "12 relaxations at neighbouring places, 8 NEBs and 6 saddles, some of which may be the same", "hops": "None with a converged saddle, and its charge and spin kept all the way, was found within about 3.5 eV, which doesn't show that there is none.", "notes": ["In r²SCAN, HSE06, DD-PBE0, HISS and relaxed HSE06, another charge's lowest form lies under this one, so it may sooner change its charge in a film that has free electrons. Doing so in place may take more."]}], "note_on_the_runs": "A run of rough relaxations has up to four, with the time of all and the steps of the longest.", "run_times": ["rough r²SCAN relaxations of a search, in our DFT code, 3 runs (176 atoms): 1,083 to 1,276 s each on 8 vCPUs (AMD EPYC).", "rough r²SCAN bands, with their saddles and descents, in our DFT code, 8 runs (176 atoms): 342 to 6,137 s each on 8 vCPUs (AMD EPYC, AMD EPYC 9755, Intel Xeon)."]}